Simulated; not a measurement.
{"formula": "Ca2Pd6As", "space_group": "R-3m", "property": "Bader charges", "method": {"name": "r²SCAN, with Bader's analysis of the density", "program": "our DFT code", "known_error": "In our tests on over 100 crystals, our DFT code's and VASP's mean charges of an element differed by 0.01 e in the median, and by about 0.3 e at most, in perchlorates, where our DFT code's match a calculation with all the electrons."}, "notes": ["A Bader charge is not an oxidation state: in a salt it's usually smaller, and in an alloy it also counts how the atoms share the space.", "Our own script averages the atoms' charges, and gives any maximum of the density on a bond between two like atoms of a non-metal or metalloid to those atoms.", "Electrons between the atoms, as in an electride, count as an atom's unless the density has a maximum there."], "caution": "The crystal's structure or ground state is in some doubt; see the notes after the results.", "values": {"mean_charges_e": {"Ca": 1.41, "Pd": -0.46, "As": -0.06}, "mean_basin_volumes_Å3": {"Ca": 12.9, "Pd": 20.0, "As": 16.2}}, "structure": {"cell": {"a": 5.772, "c": 16.839}, "sites": [["Ca", "6c", 0, 0, 0.2703], ["Pd", "18h", 0.1622, 0.8378, 0.565], ["As", "3a", 0, 0, 0]], "relaxed_in": "r²SCAN", "starting_structure": "a guess, made by putting other elements into another crystal's structure, and relaxing or resizing it with learned potentials"}, "ground_state": {"method": "r²SCAN", "program": "our DFT code", "energy_above_hull_meV_per_atom": 0, "magnetic_order": "none"}, "notes_on_the_results": {"notes": ["The remaining notes are on the crystal's structure and ground state.", "Learned potentials relaxed some other structures of this formula and put them higher, and DFT didn't calculate them, so one may still be lower."]}, "run_times": {"this_property": ["Our DFT code, r²SCAN single point with Bader charges (9 atoms, 675 k-points): 28 s on 4 vCPUs (AMD EPYC)."]}}